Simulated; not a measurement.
{"reaction": "SnCl4 + Al(N(CH3)2)3 → Sn(N(CH3)2)Cl3 + Al(N(CH3)2)2Cl", "what": "Exchange of ligands in the gas: Cl on Sn changes places with N(CH3)2 on the Al of Al(N(CH3)2)3.", "about": "One reaction of two uncharged molecules in the gas. The first is a precursor for atomic layer or chemical vapour deposition, a fragment of one or the product of its earlier exchanges, and the other a co-reactant, etchant, by-product or radical that it may meet. Such reactions run where doses overlap, and are only analogues of those on a surface. The reaction was listed by rule, so the same pair may react faster in another way, and its molecules may never have been made. Each is taken as a monomer, though some, such as BH3 and many of Al's, dimerise. Formulas show which atoms are joined, and no multiple bonds.", "method": {"program": "PySCF 2.15.1, in Gaussian basis sets with density fitting. Elements beyond Kr have scalar-relativistic core potentials, and lighter ones no relativity.", "search": "The learned potential OrbMol-v2 searched each molecule's shapes, conformers and spins. It sought the path from random guesses with the bonds half made, and by drawing the free molecules together, and followed each saddle down on both sides. Isomers of one complex are taken to interconvert freely.", "structures": "The lowest few forms of each molecule and the lowest path's saddles were relaxed in ωB97X-D3(BJ), in def2-TZVP with def2-SVP on C and H. So were that path's intermediates, and the reactants' complex and the deepest one where the potential binds them by over 34 kJ/mol, in one whole spin. That functional also gave the harmonic vibrations (by finite differences), the dipoles, the Mayer bond orders and the Hirshfeld charges, whose free atoms are spherical, spin-restricted Hartree–Fock ones.", "energies": "Single points on those structures in def2-TZVPD, with no counterpoise correction. ωB97M-V is the main method, and each molecule has the spin that is lowest in it. Open shells are unrestricted, and so is a singlet saddle, pair's complex or molecule with a partly filled d shell, where ωB97X-D3(BJ) finds that lower. Those states were tested for stability only in that functional, from which the others start. The d⁰ molecules of Cr, Ru and Os were tested too, unless a doubt says otherwise, but are taken as open shells only where all four functionals prefer that by 8 kJ/mol or more, since exact exchange favours it. Other singlet molecules are restricted and untested. r²SCAN has no exact exchange, and usually puts barriers too low. Spin–orbit coupling is left out, but for the levels of free O, OH and halogen atoms, which are from separate first-order PBE0 runs in our DFT code.", "thermal_terms": "Ideal gases at 1 bar, of rigid rotors with unscaled harmonic vibrations, each in one conformer. The entropy of modes under about 100 cm⁻¹ is damped by Grimme's formula. All the methods share these terms.", "rates": "Transition-state theory from the free reactants over each saddle, with Eckart's tunnelling. That is in series with their meeting, as hard spheres 5 Å across, and with the products' parting, by detailed balance with such a meeting (or for a single product, with its falling apart at kT/h). They're forward rates, in the limit of high pressure, with any complex in a steady state. An error of 10 kJ/mol changes one eightfold at 300 °C. The shared entropies' error can be tenfold too, and isn't in the spread."}, "known_errors": ["Against measurements on small molecules, ωB97M-V missed three of our five marks. Its reaction enthalpies are off by 7 kJ/mol on average (8%) in 27 cases with no transition metal, which passed, and by 20 (24%) in 14 with one, which missed. Its 16 rates of abstraction are off threefold on average, which passed. Its 12 other rates are off twentyfold, and their changes between like cases by 106%, which missed. The worst are its only two of transition metals: Ti(NMe2)4 with NH3 is ten million times too slow, for no known reason, and Fe(CO)4 with H2, which changes spin, 20,000 times too fast. Its 20 activation energies are off by 7 kJ/mol (42%), which missed. In that order CCSD(T), which lacks that Ti case, is off by 6%, 16%, elevenfold, eightfold and 21%. Four more cases have no calculated rate. Nearly all the rates are of silanes and germanes, and none is of Mo, W, Ru, Rh or Ir, nor of an exchange between centres, a silylation, an addition to an oxo or a transfer of O.", "In 47 random cases with a rate, most of them small, a separate search from other random starts gave one over ten times higher in 1 (2%), by 300,000 times, and over ten times lower in 2.", "DFT refines only the potential's lowest saddle for a stage, unless that fails. "], "molecules": {"SnCl4": {"spin": "singlet", "reacting_bonds": ["Sn–Cl 2.28 Å, order 1.04"], "charges_e": ["Sn +0.56"], "dipole_D": 0.02, "symmetry_number": 12}, "Al(N(CH3)2)3": {"spin": "singlet", "reacting_bonds": ["Al–N 1.78 Å, order 1.11"], "charges_e": ["Al +0.58"], "dipole_D": 0.0, "symmetry_number": 6}, "Sn(N(CH3)2)Cl3": {"spin": "singlet", "reacting_bonds": ["Sn–N 1.98 Å, order 0.97"], "charges_e": ["Sn +0.58"], "dipole_D": 2.91, "symmetry_number": 1}, "Al(N(CH3)2)2Cl": {"spin": "singlet", "reacting_bonds": ["Al–Cl 2.10 Å, order 1.13"], "charges_e": ["Al +0.57"], "dipole_D": 2.26, "symmetry_number": 2}}, "reaction_enthalpy_at_298_K_kJ_mol": {"ωB97M-V": -19.4, "PW6B95-D3(BJ)": -16.8, "PBE0-D3(BJ)": -20.6, "r²SCAN-D4": -20.0, "range": "3.8 kJ/mol, 20% of their mean size", "signs": "agree"}, "of_which_zero_point_kJ_mol": 0.8, "reaction_entropy_at_298_K_J_mol_K": 34.1, "ωB97M-V_reaction_free_energy_at_1_bar_kJ_mol": {"100 °C": -31.9, "200 °C": -34.9, "300 °C": -37.9, "400 °C": -40.9}, "paths": [{"whole_spin": "singlet", "tries": 112, "path": "The lowest found. A lower one may exist.", "stages": [{"no_barrier": "On the potential the free reactants can fall together into the products' complex with no barrier. ωB97X-D3(BJ) single points at 24 places on that approach, from +4 to -168 kJ/mol over those molecules in their lowest spins, show none over 4 kJ/mol, though one between two of them wouldn't show, and that functional and basis tend to bind more than ωB97M-V does."}], "lowest_complexes_found": [{"what": "the products' complex", "enthalpy_over_the_free_reactants_at_298_K_kJ_mol": {"ωB97M-V": -198.5, "PW6B95-D3(BJ)": -195.4, "PBE0-D3(BJ)": -197.6, "r²SCAN-D4": -196.0, "range": "3.1 kJ/mol, 2% of their mean size", "signs": "agree"}, "entropy_at_298_K_J_mol_K": -202.1, "parting": ["Sn–Cl 4.11 Å, order 0.00", "Al–N 1.94 Å, order 0.67"], "forming": ["Sn–N 2.18 Å, order 0.58", "Al–Cl 2.12 Å, order 1.17"], "other_bonds_between_the_two": ["Sn–N 2.19 Å, order 0.58"], "charge_on_the_first_reactants_atoms_e": -0.25}]}], "rates": {"no_saddle": "The methods enter only by the reaction's free energy, so their agreement says nothing of the rate's error.", "°C": [100, 200, 300, 400], "log10_rate_constant_cm3_per_molecule_and_s": {"hard spheres": [-9.7, -9.6, -9.6, -9.5]}, "ωB97M-V_log10_chance_per_collision": [0.0, 0.0, 0.0, 0.0], "ωB97M-V_limited_at_300_°C_by": "the reactants' meeting, so this is only a ceiling, and the need to line up can make the real rate far lower"}, "doubts": ["Some of these results are doubtful; see the notes after them."], "notes_on_the_results": {"doubts": ["At 100 °C and 1 bar a complex's free energy in ωB97M-V is 91 kJ/mol under both the free reactants' and the products'. So once collisions have cooled it the pair can be held there, and the products may come far more slowly than this rate, which counts only free reactants."]}, "run_times": ["search over shapes, conformers and spins, with the learned potential OrbMol-v2, 3 runs (5 to 20 atoms): 13 to 57 s each on 4 vCPUs (AMD EPYC, Intel Xeon).", "ωB97X-D3(BJ) relaxations and vibrations, and single points in four functionals, in PySCF, 3 runs (5 to 20 atoms): 148 to 1,136 s each on 8 vCPUs (AMD EPYC, Intel Xeon).", "search over shapes, conformers and spins, with the learned potential OrbMol-v2 (28 atoms): 123 s on 16 vCPUs (AMD EPYC).", "ωB97X-D3(BJ) relaxations and vibrations, and single points in four functionals, in PySCF (28 atoms): 1,302 s on 16 vCPUs (AMD EPYC).", "search for a reaction's path, with the learned potential OrbMol-v2 (33 atoms): 2,313 s on 16 vCPUs (AMD EPYC).", "ωB97X-D3(BJ) single points along a path, in PySCF (33 atoms): 1,780 s on 32 vCPUs (AMD EPYC).", "ωB97X-D3(BJ) relaxation of a complex, its vibrations, and single points in four functionals, in PySCF (33 atoms): 7,570 s on 32 vCPUs (AMD EPYC)."]}